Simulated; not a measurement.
{"what": "One Ar atom of 15 eV hits bare GaN(10-10), along the normal, as an ion from a plasma would", "aimed_at": "a point 0.1 Å from the middle of the widest gap between the top atoms", "series": "Other records change one of the energy, the projectile, the angle, the aim and the surface.", "method": "Born–Oppenheimer dynamics on r²SCAN forces from plane-wave PAW DFT in VASP, at a cutoff of 400 eV, with the PAW files Ga_d_GW, N_GW_new and Ar_GW, the Γ point, Gaussian smearing of 0.08 eV and no dipole correction. Our script moved the atoms by velocity Verlet, with a varying time step. The slab was relaxed in r²SCAN, to forces of 0.03 eV/Å, and starts at rest, with no thermal or zero-point motion. The Ar arrives as a neutral atom with 15 eV far from the surface, and stands for an ion that has been neutralised on its way in. The atoms at the slab's back are on weak springs, with friction and a mass of at least 16 daltons, so that they take up the shock as a deep solid would. Atoms over 5.6 Å to the side of the first contact have a weaker friction, which takes up what would have spread sideways, unless the projectile has touched them or they're off their sites. Spin-polarised states are tried as atoms come loose. They're also tried every 70 steps while a bond is broken. From 185 fs on, up to 32 more trials come every four steps while a recoil of B, C, N, O, S, Se, Mo or W that has been torn from its bonds has no moment, or has come back with a high spin (when a lower one is tried), and up to 20 of them every ten steps while a bond is broken and there's no spin. A torn recoil counts as loose. If a trial's state is lower, and the atom or group that gains the moment is loose, that gets the difference back as motion, having been pulled back by too high a state. Otherwise the difference is lost. Whatever comes clear of the slab is taken out of the cell, and its energy is corrected for the rest of its way by calculating it and the slab apart. The run ends 60 fs after the last atom had 1 eV or was on its way out, or at a limit of time or steps. It goes on for up to 510 fs after the hardest collision while a halogen, or a projectile heavier than He, is driven in and most of the energy is potential, since it may then rebound. If a bond has changed, an atom other than H is over 2 Å from its place, or the slab has gained or lost an atom, it's then relaxed with its back held, which is a sudden quench.", "surface": "The slab was cut from the bulk crystal, with 4 bilayers and a bare, relaxed back. The lowest 2 are held. For this impact it was repeated sideways, to 2 times the area and thickened by 2.8 Å of its crystal. The cell is Ga₁₂₀N₁₂₀, over 197 Å², and 11.9 Å thick. Here only 48 atoms count as its back, and the rest are free.", "known_errors": "This is one trajectory, and no yield or mean. The first collision changes smoothly with the aim and the energy, but what leaves and what damage stays can change wholly with a shift of a few tenths of an Å, as a real surface's vibrations would bring. The surface is undamaged, where one under a plasma is soon disordered. The electrons stay in their ground state, so an ion's neutralisation energy and any heating of the electrons are left out. Along the part of its path that lies no more than 1 Å outside the slab, Lindhard and Scharff's formula puts the projectile's loss to them at 0.5 eV (4% of its energy), which is only a rough guide for so slow an atom. The usual cells' sizes and frictions were tested with the learned potential NEP89 and a ZBL repulsion, on 780 impacts of Ar at 25 to 75 eV on 13 surfaces, against cells of about 800 to 1,500 atoms, which for the amorphous ones were wider but no deeper. The projectile's fate was the same in 97%, and the energy that it kept differed by a mean 0.4% of the impact's. Where either cell lost an atom off its top, both lost as many in about 70%. The counts of broken bonds differed by 28% of their mean. This sort of impact hasn't been checked against measurements.", "depths": "Depths count down from the host's top, which is the highest atom of its own elements in the slab at rest, outside any loose molecule, and are negative above that. Bonds are judged by distance.", "first_atoms_near_the_line_of_flight_in_r²SCAN": [{"atom": "N", "depth_Å": 0.0, "off_the_line_by_Å": 1.64, "bonded_to": "3 Ga", "its_shortest_bond_Å": 1.81, "Bader_charge_e": -1.52}, {"atom": "Ga", "depth_Å": 0.27, "off_the_line_by_Å": 1.73, "bonded_to": "3 N", "its_shortest_bond_Å": 1.81, "Bader_charge_e": 1.49}, {"atom": "Ga", "depth_Å": 0.82, "off_the_line_by_Å": 1.84, "bonded_to": "4 N", "its_shortest_bond_Å": 1.89, "Bader_charge_e": 1.61}, {"atom": "N", "depth_Å": 0.91, "off_the_line_by_Å": 1.77, "bonded_to": "4 Ga", "its_shortest_bond_Å": 1.9, "Bader_charge_e": -1.56}], "outcome_in_r²SCAN": "The Ar is reflected, and keeps 4.20 eV (28.0% of its energy). Nothing else leaves within 191 fs. No bond is left broken or new.", "the_trajectory_in_r²SCAN": {"fs": 191, "steps": 79, "the_projectile's_greatest_depth_Å": -0.11, "its_closest_approaches_Å": {"Ga": 1.8, "N": 2.05}, "what_came_clear": [{"what": "Ar", "through": "the top", "clear_after_fs": 132, "kinetic_energy_far_away_eV": 4.2, "degrees_from_the_normal": 5, "turned_by_degrees": 175, "cost_of_the_rest_of_its_way_when_taken_out_eV": 0.04}], "greatest_kinetic_energy_of_one_of_the_slab's_atoms_eV": {"Ga": {"in_the_trajectory": 1.87, "from_a_head-on_collision_of_two_free_atoms": 13.89}, "N": {"in_the_trajectory": 0.75, "from_a_head-on_collision_of_two_free_atoms": 11.53}}, "where_the_energy_is_at_the_end_eV": {"the_motion_of_all_that_left": 4.2, "the_motion_of_all_that_stayed": 6.11, "potential_energy": 4.34, "taken_up_by_friction": 0.51, "lost_by_the_total's_error": -0.16}, "some_steps": {"columns": ["fs", "the projectile's depth, Å", "its kinetic energy, eV", "its nearest atom, Å", "the slab's kinetic energy, eV", "the potential energy, eV"], "rows": [[1.3, -3.24, 15.04, "N 3.63", 0.0, -0.04], [8.9, -2.59, 15.03, "N 3.07", 0.0, -0.01], [16.5, -1.94, 14.63, "N 2.56", 0.01, 0.4], [24.3, -1.31, 12.75, "N 2.19", 0.15, 2.17], [34.2, -0.62, 6.91, "Ga 1.89", 0.85, 7.32], [40.0, -0.34, 2.98, "Ga 1.80", 2.08, 10.04], [64.4, -0.22, 0.79, "Ga 2.40", 5.04, 9.24], [84.0, -0.83, 3.3, "N 2.70", 2.75, 9.0], [98.1, -1.43, 4.08, "N 3.14", 3.07, 7.88], [112.1, -2.05, 4.23, "N 3.37", 4.01, 6.78], [126.1, -2.69, 4.25, "N 3.65", 4.96, 5.77], [168.2, null, null, null, 5.72, 4.9]]}}, "the_hardest_collision": {"about": "The step with the greatest force on the projectile, before anything had left. Its potential energy counts from the slab at rest and the projectile far away, and is a single point in each method on r²SCAN's structures.", "fs": 40.0, "depth_Å": -0.34, "nearest_atom": "Ga", "distance_Å": 1.8, "r²SCAN_force_eV_per_Å": 15.9, "the_projectile's_kinetic_energy_eV": 2.98, "potential_energy_eV": {"r²SCAN": 10.04, "r²SCAN+rVV10": 9.8, "PBEsol": 9.32, "RPBE": 10.91}, "the_methods'_spread": "1.59 eV, which is 11% of the impact's energy"}, "starting_structure": {"about": "36 atoms at and beneath the first contact, relaxed in r²SCAN. All places are in Cartesian Å, with x and y from the aim, and z from the host's top. The line of flight crosses x = y = 0 at z = -0.27.", "cell": [[10.845, 0.0, 0.0], [0.97, 18.19, 0.0], [0.0, 0.0, 25.9]], "r²SCAN_gap_on_these_k-points_eV": 1.95, "atoms": ["N 0.84 -1.41 0.00", "N -1.95 -2.93 0.00", "N -1.63 3.13 0.00", "N 3.64 0.10 0.00", "N -4.42 1.62 0.00", "N 1.16 4.65 0.00", "Ga -0.75 1.56 -0.27", "Ga 1.71 -2.98 -0.27", "Ga -3.55 0.05 -0.27", "Ga 2.03 3.08 -0.27", "Ga -1.08 -4.50 -0.27", "Ga 4.51 -1.47 -0.27", "Ga 1.95 -0.12 -0.81", "Ga -3.31 2.91 -0.81", "Ga -3.64 -3.15 -0.81", "Ga -0.85 -1.64 -0.82", "Ga -0.53 4.43 -0.82", "N 1.03 1.60 -0.91", "N 0.71 -4.47 -0.91", "N -4.55 -1.44 -0.91", "N -1.77 0.08 -0.91", "N 3.49 -2.95 -0.91", "N 2.23 -0.66 -2.76", "N -3.04 2.37 -2.76", "N -0.57 -2.18 -2.76", "N -0.24 3.88 -2.76", "Ga -2.10 0.67 -2.81", "Ga 0.69 2.18 -2.81", "Ga 0.37 -3.88 -2.81", "Ga 3.16 -2.36 -2.81", "Ga 0.54 -0.88 -3.67", "Ga -2.26 -2.40 -3.67", "Ga 3.33 0.63 -3.67", "N -0.39 0.84 -3.69", "N -3.18 -0.67 -3.69", "N 2.40 2.36 -3.69"]}, "run_times": ["r²SCAN relaxation in VASP (240 atoms): 4,688 s on 32 vCPUs (Intel Xeon).", "single points of a free atom or molecule in VASP, in several spin states (r²SCAN) (1 atoms): 32 s on 16 vCPUs (AMD EPYC).", "a leg of a r²SCAN trajectory in VASP, 3 runs (241 atoms): 1,472 to 7,443 s each on 32 vCPUs (AMD EPYC, Intel Xeon).", "single points in VASP (r²SCAN, r²SCAN+rVV10, PBEsol, RPBE), 2 runs (240 to 241 atoms): 1,644 to 2,270 s each on 32 vCPUs (AMD EPYC).", "single points of a free atom or molecule in VASP, in several spin states (r²SCAN, r²SCAN+rVV10, PBEsol, RPBE) (1 atoms): 54 s on 16 vCPUs (AMD EPYC).", "r²SCAN single point in VASP, with Bader's charges by critic2 (240 atoms): 764 s on 32 vCPUs (Intel Xeon)."]}